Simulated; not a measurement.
{"material": "Cmc2₁ Si₂N₂O(110) on F-43m BeS(110)", "family": "junctions of semiconductors and insulators", "design": {"substrate": "BeS", "film": "Si2N2O", "fit": 1}, "method": "One abrupt interface between two stoichiometric slabs in vacuum, at 0 K, with the film strained to the substrate. Indices are on the axes of each space group's standard setting. Each crystal was relaxed beforehand in r²SCAN+rVV10 in VASP. The learned potential PET-MAD ranked its faces and endings, and with D3 chose the arrangement, and but for magnetic metals and some other magnets set the film's thinning and inner displacements and each slab's far face, which DFT holds as they are. r²SCAN+rVV10 in our DFT code (PAW, 480 eV, dipole correction) relaxed up to 6 Å on each side of the interface, and the same atoms of each slab alone, for up to three pairs of endings. The values are those of the pair with the highest work of separation less the cost of its two cuts, which is the potential's less what the bare slabs gain in DFT. Band edges are those of the unstrained bulk crystals in HSE06, plus any spin–orbit shift from r²SCAN in VASP, lined up by the atoms' potentials in each slab's middle, and followed to the interface along any field there.", "check_against_measurements": {"summary": "The valence offsets were compared with published measurements on 103 pairs, whatever face was measured, and the conduction offsets on 40, many of them derived from measured gaps. They were 0.91 and 0.93 eV off (root mean square). Half of the valence offsets were within 0.38 eV, but 19 missed by over 1 eV, and the worst by 3.9 eV. Sorted afterwards, those with a face that is said to be made neutral by a partly filled plane, or with a warning of a field, did no better than predicting no change, and those with a gap of over 6 eV were about 1.2 eV off. The work and the dipole are unchecked. About a fifth of the library was added after this comparison: most of its magnets, ordered alloys and semimetals, every crystal of over 24 atoms, and those with Pr, Nd or a noble gas.", "properties": {"valence offset": {"bar": "missed, with a mean error in a change of 0.92 eV, against a bar of 0.35 and 1.76 for predicting no change", "least_change_taken_as_resolved": "0.95 eV"}, "conduction offset": {"bar": "missed, with a mean error in a change of 0.70 eV, against a bar of 0.35 and 1.42 for predicting no change", "least_change_taken_as_resolved": "0.95 eV"}}}, "known_limit": "Our DFT code often warns that a k-mesh, which is shifted off Γ, lacks the crystal's symmetry. For 107 bulk crystals with that warning, the HSE06 gaps were within 0.1 eV of VASP's. Its effect on the slabs is untested.", "warnings": ["Nothing tests how far the two crystals would react in time, or whether this interface could be grown. Other faces, endings or oxygen contents can give very different values."], "substrate": {"formula": "BeS", "space_group": "F-43m", "lattice_lengths_A": [4.865, 4.865, 4.865], "face": "(110)", "cells_in_the_ending": 1, "outer_planes_before_relaxing": "BeS, BeS at 1.7 Å", "on_the_relaxed_bare_face": "each element's outermost atom lies at a depth of 0.0 Å for S and 0.5 Å for Be", "hse06_gap_eV": 4.08, "r2scan_rvv10_gap_without_spin_orbit_coupling_eV": 3.53, "spin_orbit_coupling_included": false, "bare_ionisation_energy_eV": 7.18, "bare_electron_affinity_eV": 3.1}, "film": {"formula": "Si2N2O", "space_group": "Cmc2_1", "lattice_lengths_A": [8.874, 5.489, 4.849], "face": "(110)", "cells_in_the_ending": 1, "outer_planes_before_relaxing": "SiN, O at 0.6 Å, N at 1.2 Å, Si₂ at 1.6 Å", "on_the_relaxed_bare_face": "each element's outermost atom lies at a depth of 0.0 Å for N, 0.4 Å for Si and 0.5 Å for O", "note": "The lattice lengths are the unstrained crystal's, and the bare levels the strained film's.", "hse06_gap_eV": 6.65, "r2scan_rvv10_gap_without_spin_orbit_coupling_eV": 5.54, "spin_orbit_coupling_included": false, "bare_ionisation_energy_eV": 7.8, "bare_electron_affinity_eV": 1.15}, "fit": "2 cells of Si₂N₂O(110) on 3 of BeS(110), with [001] along [001], in 50.2 Å² and 146 atoms; the film is strained by +0.3% and −1.1% in the plane and +0.3% along its normal", "values": {"valence_offset_eV": -0.28, "conduction_offset_eV": 2.29, "work_of_separation_J_per_m2": 1.59, "shortest_distance_across_A": 1.62, "interface_dipole_eV": 0.34, "alignment": "straddling (type I), with the lower conduction edge in BeS and the higher valence edge in BeS"}, "standard_errors": {}, "definitions": {"valence_offset_eV": "The film's valence edge less the substrate's.", "conduction_offset_eV": "The film's conduction edge less the substrate's.", "work_of_separation_J_per_m2": "The energy to part the interface into two relaxed slabs, with the film still strained.", "shortest_distance_across_A": "The shortest distance between an atom of the substrate and one of the film.", "interface_dipole_eV": "How far joining raises the film's levels against the substrate's, from where a common vacuum level puts them."}, "search": ["the learned potential PET-MAD, with D3's dispersion, relaxed 32 placings, and has a work of separation of 1.64 J/m² for this one", "BeS ends, before relaxing and in one cell of its face, in BeS, BeS at 1.7 Å", "Si₂N₂O ends, before relaxing and in one cell of its face, in SiN, O at 0.6 Å, N at 1.2 Å, Si₂ at 1.6 Å"], "other_endings": [], "bonding": "shortest distance across 1.62 Å (N–Be, the film's atom first); contacts within 1.17 times their covalent radii and 0.7 Å of both atoms' shortest: N–Be 4.0 per nm² at 1.62–1.65 Å, Si–S 4.0 per nm² at 2.21–2.22 Å", "structure": {"cell_A": [[0.0, 4.865, 0.0], [-10.32, 0.0, 0.0], [0.0, 0.0, 50.4]], "symbols": "Be S Be S Be S Be S Be S Be S Be S Be S Be S Be S Be S Be S Be S Be S Be S Be S Be S Be S Be S Be S Be S Be S Be S Be S Be S Be S Be S Be S Be S Be S Be S Be S Be S N Si O N Si Si N O Si N N Si O N Si Si N O Si N N Si O N Si Si N O Si N N Si O N Si Si N O Si N N Si O N Si Si N O Si N N Si O N Si Si N O Si N N Si O N Si Si N O Si N N Si O N Si Si N O Si N", "substrate_atoms": 66, "positions_from_the_learned_potential_A": [[-6.88, 4.53, 7.62], [-5.16, 3.59, 7.13], [-5.16, 2.43, 8.88], [-6.88, 1.22, 8.93], [-6.88, 4.86, 10.66], [-5.16, 3.64, 10.63], [-5.16, 2.43, 12.36], [-6.88, 1.22, 12.36], [-6.88, 0.0, 14.08], [-5.16, 3.65, 14.08], [-5.16, 2.43, 15.8], [-6.88, 1.22, 15.8], [-6.88, 0.0, 17.52], [-5.16, 3.65, 17.52], [-5.16, 2.43, 19.24], [-6.88, 1.22, 19.24], [-6.89, 0.0, 20.95], [-5.17, 3.67, 20.89], [-5.21, 2.5, 22.61], [-6.86, 1.23, 22.63], [-6.78, 0.17, 24.46], [-5.17, 3.67, 24.28], [-3.44, 4.53, 7.62], [-1.72, 3.59, 7.13], [-1.72, 2.43, 8.88], [-3.44, 1.22, 8.93], [-3.44, 4.86, 10.66], [-1.72, 3.64, 10.63], [-1.72, 2.43, 12.36], [-3.44, 1.22, 12.36], [-3.44, 0.0, 14.08], [-1.72, 3.65, 14.08], [-1.72, 2.43, 15.8], [-3.44, 1.22, 15.8], [-3.44, 0.0, 17.52], [-1.72, 3.65, 17.52], [-1.72, 2.43, 19.24], [-3.44, 1.22, 19.24], [-3.46, 4.85, 20.89], [-1.71, 3.67, 20.94], [-1.68, 2.36, 22.54], [-3.45, 1.26, 22.58], [-3.56, 4.61, 23.88], [-1.82, 3.57, 24.25], [-0.0, 4.53, 7.62], [-8.6, 3.59, 7.13], [-8.6, 2.43, 8.88], [-10.32, 1.22, 8.93], [-10.32, 4.86, 10.66], [-8.6, 3.64, 10.63], [-8.6, 2.43, 12.36], [0.0, 1.22, 12.36], [-10.32, 0.0, 14.08], [-8.6, 3.65, 14.08], [-8.6, 2.43, 15.8], [-10.32, 1.22, 15.8], [-10.32, 0.0, 17.52], [-8.6, 3.65, 17.52], [-8.6, 2.43, 19.24], [-10.32, 1.22, 19.24], [-10.3, 0.01, 20.99], [-8.61, 3.64, 20.98], [-8.51, 2.45, 22.74], [-10.31, 1.2, 22.82], [-0.76, 0.43, 24.65], [-8.36, 3.62, 24.43], [-0.81, 3.33, 43.27], [-0.46, 4.84, 42.86], [-9.3, 0.57, 42.76], [-1.6, 0.93, 42.11], [-1.39, 2.63, 41.88], [-8.21, 0.17, 41.59], [-2.87, 3.35, 41.31], [-0.33, 2.82, 40.62], [-9.1, 2.6, 40.18], [-8.71, 0.91, 40.12], [-8.9, 3.35, 38.64], [-8.54, 0.16, 38.58], [-1.87, 0.42, 38.06], [-9.62, 0.92, 37.48], [-9.39, 2.6, 37.17], [-0.74, 0.17, 36.92], [-0.51, 3.36, 36.61], [-8.26, 2.85, 36.04], [-1.6, 2.6, 35.51], [-1.23, 0.92, 35.44], [-1.45, 3.35, 33.97], [-1.07, 0.17, 33.9], [-9.88, 0.42, 33.38], [-2.16, 0.92, 32.8], [-1.93, 2.6, 32.49], [-8.75, 0.17, 32.24], [-8.53, 3.36, 31.93], [-0.8, 2.85, 31.36], [-9.61, 2.6, 30.85], [-9.19, 0.94, 30.77], [-9.51, 3.39, 29.36], [-9.1, 0.17, 29.24], [-2.56, 0.45, 28.47], [-10.28, 0.95, 28.28], [-10.0, 2.59, 27.94], [-1.29, 0.2, 27.52], [-1.03, 3.4, 27.26], [-8.76, 2.68, 26.96], [-2.06, 2.57, 26.19], [-1.47, 1.0, 25.98], [-5.97, 3.33, 43.27], [-5.62, 4.84, 42.86], [-4.14, 0.57, 42.76], [-6.76, 0.93, 42.11], [-6.55, 2.63, 41.88], [-3.05, 0.17, 41.59], [-8.03, 3.35, 41.31], [-5.49, 2.82, 40.62], [-3.94, 2.6, 40.18], [-3.55, 0.91, 40.12], [-3.74, 3.35, 38.64], [-3.38, 0.16, 38.58], [-7.03, 0.42, 38.06], [-4.46, 0.92, 37.48], [-4.23, 2.6, 37.17], [-5.9, 0.17, 36.92], [-5.67, 3.36, 36.61], [-3.1, 2.85, 36.04], [-6.75, 2.6, 35.51], [-6.39, 0.92, 35.44], [-6.61, 3.35, 33.97], [-6.23, 0.17, 33.9], [-4.72, 0.42, 33.38], [-7.32, 0.92, 32.8], [-7.09, 2.6, 32.49], [-3.59, 0.17, 32.24], [-3.37, 3.36, 31.93], [-5.96, 2.85, 31.36], [-4.45, 2.61, 30.79], [-4.06, 0.93, 30.73], [-4.36, 3.37, 29.24], [-4.01, 0.19, 29.16], [-7.66, 0.38, 28.54], [-5.12, 0.96, 28.09], [-4.84, 2.61, 27.73], [-6.51, 0.2, 27.38], [-6.23, 3.4, 27.09], [-3.58, 2.74, 26.68], [-7.41, 2.56, 26.1], [-6.88, 0.98, 25.9]], "relaxed_positions_A": [[-6.88, 4.53, 7.62], [-5.16, 3.59, 7.13], [-5.16, 2.43, 8.88], [-6.88, 1.22, 8.93], [-6.88, 4.86, 10.66], [-5.16, 3.64, 10.63], [-5.16, 2.43, 12.36], [-6.88, 1.22, 12.36], [-6.88, 0.0, 14.08], [-5.16, 3.65, 14.08], [-5.16, 2.43, 15.8], [-6.88, 1.22, 15.8], [-6.88, 0.0, 17.52], [-5.16, 3.65, 17.52], [-5.16, 2.43, 19.24], [-6.88, 1.22, 19.24], [-6.89, 0.01, 20.96], [-5.16, 3.66, 20.9], [-5.21, 2.5, 22.63], [-6.86, 1.23, 22.65], [-6.78, 0.17, 24.49], [-5.16, 3.68, 24.29], [-3.44, 4.53, 7.62], [-1.72, 3.59, 7.13], [-1.72, 2.43, 8.88], [-3.44, 1.22, 8.93], [-3.44, 4.86, 10.66], [-1.72, 3.64, 10.63], [-1.72, 2.43, 12.36], [-3.44, 1.22, 12.36], [-3.44, 0.0, 14.08], [-1.72, 3.65, 14.08], [-1.72, 2.43, 15.8], [-3.44, 1.22, 15.8], [-3.44, 0.0, 17.52], [-1.72, 3.65, 17.52], [-1.72, 2.43, 19.24], [-3.44, 1.22, 19.24], [-3.46, 4.85, 20.9], [-1.71, 3.66, 20.94], [-1.68, 2.36, 22.55], [-3.45, 1.25, 22.59], [-3.54, 4.62, 23.92], [-1.82, 3.56, 24.27], [-0.0, 4.53, 7.62], [-8.6, 3.59, 7.13], [-8.6, 2.43, 8.88], [-10.32, 1.22, 8.93], [-10.32, 4.86, 10.66], [-8.6, 3.64, 10.63], [-8.6, 2.43, 12.36], [0.0, 1.22, 12.36], [-10.32, 0.0, 14.08], [-8.6, 3.65, 14.08], [-8.6, 2.43, 15.8], [-10.32, 1.22, 15.8], [-10.32, 0.0, 17.52], [-8.6, 3.65, 17.52], [-8.6, 2.43, 19.24], [-10.32, 1.22, 19.24], [-10.3, -0.0, 21.0], [-8.61, 3.64, 20.99], [-8.51, 2.45, 22.76], [-10.32, 1.19, 22.83], [-0.75, 0.42, 24.67], [-8.37, 3.62, 24.44], [-0.82, 3.33, 43.31], [-0.46, 4.84, 42.9], [-9.31, 0.57, 42.79], [-1.61, 0.93, 42.15], [-1.39, 2.63, 41.91], [-8.21, 0.17, 41.62], [-2.88, 3.35, 41.34], [-0.33, 2.83, 40.66], [-9.11, 2.6, 40.21], [-8.72, 0.92, 40.16], [-8.91, 3.35, 38.68], [-8.54, 0.17, 38.62], [-1.87, 0.43, 38.09], [-9.63, 0.93, 37.52], [-9.4, 2.6, 37.2], [-0.74, 0.17, 36.95], [-0.52, 3.36, 36.64], [-8.27, 2.86, 36.07], [-1.6, 2.6, 35.54], [-1.23, 0.92, 35.48], [-1.45, 3.36, 34.0], [-1.08, 0.17, 33.94], [-9.89, 0.43, 33.41], [-2.16, 0.93, 32.83], [-1.94, 2.6, 32.52], [-8.76, 0.17, 32.27], [-8.53, 3.36, 31.96], [-0.8, 2.86, 31.39], [-9.61, 2.6, 30.88], [-9.2, 0.94, 30.8], [-9.51, 3.38, 29.38], [-9.09, 0.17, 29.27], [-2.55, 0.47, 28.52], [-10.27, 0.94, 28.28], [-9.99, 2.59, 27.96], [-1.29, 0.2, 27.54], [-1.04, 3.4, 27.29], [-8.77, 2.71, 26.96], [-2.07, 2.56, 26.22], [-1.48, 0.99, 26.0], [-5.98, 3.33, 43.31], [-5.62, 4.84, 42.9], [-4.15, 0.57, 42.79], [-6.77, 0.93, 42.15], [-6.55, 2.63, 41.91], [-3.05, 0.17, 41.62], [-8.04, 3.35, 41.34], [-5.49, 2.83, 40.66], [-3.95, 2.6, 40.21], [-3.56, 0.92, 40.16], [-3.75, 3.35, 38.68], [-3.38, 0.17, 38.62], [-7.03, 0.43, 38.09], [-4.47, 0.93, 37.52], [-4.24, 2.6, 37.2], [-5.9, 0.17, 36.95], [-5.68, 3.36, 36.64], [-3.11, 2.86, 36.07], [-6.76, 2.6, 35.54], [-6.39, 0.92, 35.48], [-6.61, 3.36, 34.0], [-6.24, 0.17, 33.94], [-4.73, 0.43, 33.41], [-7.32, 0.93, 32.83], [-7.1, 2.6, 32.52], [-3.6, 0.17, 32.27], [-3.37, 3.36, 31.96], [-5.96, 2.86, 31.39], [-4.46, 2.61, 30.83], [-4.07, 0.93, 30.76], [-4.35, 3.37, 29.26], [-4.01, 0.19, 29.19], [-7.65, 0.39, 28.58], [-5.11, 0.95, 28.11], [-4.84, 2.61, 27.76], [-6.51, 0.2, 27.42], [-6.23, 3.39, 27.12], [-3.59, 2.75, 26.7], [-7.41, 2.56, 26.13], [-6.9, 0.97, 25.93]], "largest_force_eV_per_A": 0.047}, "run_times": ["structure search with the learned potential PET-MAD and D3 (146 atoms): 251 s on 16 vCPUs (Intel Xeon).", "r²SCAN+rVV10 potentials and edges of a bulk crystal in our DFT code, 2 runs (2 to 10 atoms): 4 to 12 s each on 16 vCPUs (AMD EPYC).", "HSE06 band edges of a bulk crystal in our DFT code, 2 runs (2 to 10 atoms): 6 to 7 s each on 16 vCPUs (AMD EPYC).", "r²SCAN+rVV10 relaxation of a slab in our DFT code, 3 runs (66 to 146 atoms): 41 to 267 s each on 16 vCPUs (Intel Xeon).", "r²SCAN+rVV10 single point of a slab in our DFT code, 3 runs (66 to 146 atoms): 28 to 139 s each on 16 vCPUs (AMD EPYC, Intel Xeon)."]}